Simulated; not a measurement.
{"film": "amorphous In–Ga–Zn oxide (In:Ga:Zn = 10:1:1)", "defect": "an oxygen vacancy", "series": "Oxygen vacancies in amorphous In–Ga–Zn oxide (In:Ga:Zn = 10:1:1), from site to site", "method": "Plane-wave PAW DFT in our DFT code, at the one k-point (¼, ¼, ¼) and at the film's own fixed lattice. r²SCAN found the structures, with the middle of a smooth cutoff at 330 eV in the searches and then at 540 eV. HSE06, DD-PBE0 and HISS are single points at those structures, at 510 eV. DD-PBE0 has 1/ε∞ = 0.25 of exact exchange, by the film's calculated ε∞, and HISS is a double range-separated hybrid. An even number of electrons was relaxed without spin, and then tested for a lower magnetic state in r²SCAN, but in the hybrids only at saddles with a narrow gap. \"HSE06, relaxed\" is no single point, but has each structure converged again in HSE06. At each charge DFT relaxed starting structures about the site, and for a full shell that stayed there a learned potential proposed more. The lowest form at the site was taken, which needn't be the lowest in the cell. Where hops were searched, it then settled, step by step, into any lower minimum that it reaches with its electrons kept, either over less than 0.2 eV or, if that minimum is no hop away, by a way no higher than its lowest hop. Values are for the settled form unless they say otherwise. A vacancy lies at that O site of the perfect film which is left over when all O are matched to those by the least movement, so it can move while trapped electrons stay on some of the same metals. An ionised one often settles at another site, and its main level then includes that move. Annealing, which wasn't done, would let an ionised one find lower sites and the glass close up further about it, and so raise its levels. A hop moves an O or H by over 1.5 Å to another site, or changes what an H is bonded to. It keeps any trapped electrons at every minimum and saddle on its way, and in r²SCAN has a barrier back of at least 0.15 eV. Its barrier is r²SCAN's highest saddle over the start, with no zero-point energy or correction for images. Where it has several, those within 0.1 eV of that one were tested too, and some lower ones, as where its prefactor is large. Its rate adds the waiting time over any of them that lengthens the wait by a quarter or more in some method. An untested one may still be the slowest. A rate is along that one way, and counts no time in any minimum but the start. A hop's end may fall further. A single hop may be undone, so these aren't the activation energies of diffusion. Climbing-image nudged elastic bands (NEBs) ran towards the likeliest neighbouring minima. A saddle was sought at each hump, and any that converged was relaxed down both sides, until saddles, or NEBs with no hump, joined the two ends, or a few rounds had run. The lowest hops found are given, with each sort of end in turn. Rates are from harmonic transition-state theory with quantum modes and no thermal expansion, times Skodje and Truhlar's tunnelling factor for a parabolic barrier. A prefactor is one saddle's rate divided by exp(−barrier/kT), so it includes the zero-point energy, which the barrier leaves out. Every method's rate has r²SCAN's prefactor, in which any other mode within 15 cm⁻¹ of zero counts as 15. The modes are the whole cell's, at the lower cutoff. Structures and charges are r²SCAN's. In, Ga and Zn count as bonded to O within 2.65, 2.35 and 2.5 Å, and to H within 2.45, 2.2 and 2.25. A bond to O is broken or made if it passes that by 0.15 Å on both sides. Coordinates are in Å from the O, the vacant site, the H or the middle of two H.", "film's_making": "The film is modelled by 7 cubic, periodic and stoichiometric cells of 177 atoms, with no surface and no hydrogen of their own. A learned potential cooled each from a melt, at 30 K/ps from 1,900 to 700 K, at no pressure. Most compositions were cooled more slowly, but those like this one then tend to crystallise. 1 more of this film's cells was dropped for beginning to crystallise. r²SCAN relaxed the cells to zero pressure, though a cube keeps a shear stress of about 1 GPa, and aged them: it put a vacancy (neutral, and +2) or a proton at each O, or a hydride beside each metal atom, relaxed, undid that and relaxed again, and kept any form that was over 0.04 eV lower with no O–O or metal–metal bond. A wider search can still find lower ones. A sputtered or ALD film isn't made so, and its structure may differ.", "known_errors": "At 34 sites r²SCAN's search was repeated with twice the effort and another seed. Of their 50 lowest barriers, 37 stayed within 0.05 eV. The rest moved by a median of 24%, and three several-fold, mostly as the defect began in another form. At the full cutoff and with opposite finite differences, 12 hops' r²SCAN prefactors moved by 0.08 of a decade (root mean square; 20%), but the harmonic approximation itself wasn't tested. Converged again in cells eight times as large, in r²SCAN at the lower cutoff, 61 barriers moved by 0.10 eV (root mean square; 12% of their mean), and most where the defect rearranges the film widely. Nine more had saddles whose filled level lay over r²SCAN's conduction edge or within 0.3 eV of it, and at least four of those ionised. Even with their electrons kept at the defect, the nine fell by 25% on average (17% in HSE06 at those structures), and two by over 75%. At the same structures, 31 r²SCAN barriers differed in VASP by 0.05 eV (root mean square; 6%). Against the RPA at the same structures, 36 barriers of defects with H were on average 12% lower in r²SCAN, and 7 to 8% in HSE06 and DD-PBE0, while HISS's scattered by 12%. For 24 of bare vacancies, the root mean square difference was 5% in HSE06 and DD-PBE0, 10% in r²SCAN and 14% in HISS. ", "lab_check": "We found no measured barrier or rate that is known to be this defect's, so these values are unchecked. Models of films' anneals and transistors' drift that were built on like calculations have missed their tests against measurements.", "cell": {"atoms": "In60 Ga6 Zn6 O105", "side_Å": 13.35, "film's_density_g/cm³": 6.57}, "site": "cell 5, site 167 (In3Zn), an O that was chosen at random, apart from its cell's others", "charges": [{"charge": "+2", "start": {"vacant_O_site_in_the_perfect_film,_which_isn't_the_chosen_one": {"its_metals_(and_how_many_O_each_has)": "Zn at 1.90 Å (5 O), In at 2.13 Å (5 O), In at 2.14 Å (6 O)", "Bader_charge_e": -1.27, "electron's_potential_energy_over_the_mean_at_O_eV": 0.57}}, "search": "20 relaxations at neighbouring places, 57 NEBs and 58 saddles, after pooling with another search in this cell", "hops": [{"hop": "the vacancy moves", "saddles_on_the_way": 2, "film's_change": {"furthest_move": "O by 2.09 Å", "move_over_0.5_Å": "13 O, 5 In and 1 Zn", "bonds_broken": "10 In–O and 1 Zn–O", "bonds_made": "8 In–O, 1 Ga–O and 1 Zn–O"}, "saddle": {"its_unstable_mode_moves_most": "O", "moving_O's_metals": "In at 2.10 Å (5 O), In at 2.29 Å (5 O), In at 2.56 Å (6 O)", "atoms_within_3.5_Å_of_the_moving_O_xyz": "O 0.00 0.00 0.00; In 1.23 -1.41 0.94; In 1.51 1.71 -0.13; In -1.77 -0.80 -1.66; In -0.38 0.93 2.56; O 2.81 0.06 -0.22; O -1.76 2.03 1.29; O 1.28 2.01 1.89; O -2.73 -1.36 0.19; O 2.11 -2.54 -0.58; O -0.10 -2.94 1.65; O 0.36 3.26 -0.91; O -2.07 -0.40 2.76; In -3.26 0.55 1.07", "imaginary_wavenumber_cm⁻¹": 96}, "end": {"metals_about_the_emptied_site": "In3"}, "end_over_the_start_eV": {"r²SCAN": 0.06, "HSE06": 0.05, "DD-PBE0": 0.05, "HISS": 0.04, "HSE06, relaxed": 0.02}, "barrier_eV": {"r²SCAN": 0.63, "HSE06": 0.77, "DD-PBE0": 0.77, "HISS": 0.93, "HSE06, relaxed": 0.77}, "barrier's_range_across_methods": {"eV": 0.3, "percent_of_their_mean": 39}, "zero-point_change_eV": -0.04, "other_saddles_that_slow_it": [{"over_r²SCAN's_highest_eV": {"r²SCAN": 0.0, "HSE06": -0.04, "DD-PBE0": -0.04, "HISS": -0.07}, "imaginary_wavenumber_cm⁻¹": 57, "zero-point_change_eV": -0.04, "prefactor_THz": {"100 °C": 16.0, "250 °C": 14.0, "400 °C": 13.0}}], "rates": {"100 °C": {"prefactor_THz": 23.0, "log10_of_the_rate_per_second": {"r²SCAN": 4.4, "HSE06": 2.9, "DD-PBE0": 2.8, "HISS": 0.7, "HSE06, relaxed": 2.8}, "range_in_decades": 3.7}, "250 °C": {"prefactor_THz": 20.0, "log10_of_the_rate_per_second": {"r²SCAN": 6.8, "HSE06": 5.7, "DD-PBE0": 5.7, "HISS": 4.2, "HSE06, relaxed": 5.7}, "range_in_decades": 2.6}, "400 °C": {"prefactor_THz": 19.0, "log10_of_the_rate_per_second": {"r²SCAN": 8.2, "HSE06": 7.3, "DD-PBE0": 7.3, "HISS": 6.1, "HSE06, relaxed": 7.3}, "range_in_decades": 2.0}}, "notes": ["Its rates count the other saddle given too, while the barrier and the prefactor beside them are those of r²SCAN's highest alone. A height over it is from single points at both saddles, as the search left them, with spin tested only at a narrow gap. Relaxed HSE06 takes HSE06's."]}, {"hop": "the vacancy moves", "saddles_on_the_way": 4, "at_the_highest": "a rearrangement on the way", "film's_change": {"furthest_move": "In by 2.09 Å", "move_over_0.5_Å": "4 In, 13 O and 1 Ga", "bonds_broken": "9 In–O", "bonds_made": "10 In–O and 1 Ga–O"}, "saddle": {"its_unstable_mode_moves_most": "O", "moving_O's_metals": "In at 2.09 Å (6 O), In at 2.14 Å (6 O), In at 2.18 Å (6 O)", "atoms_within_3.5_Å_of_the_moving_O_xyz": "O 0.00 0.00 0.00; In 1.77 0.51 -0.99; In -1.18 -1.16 -1.36; In -1.49 -0.27 1.57; O 0.10 -1.51 2.37; O 0.36 -0.72 -2.72; In 1.25 -2.49 0.78; O -2.62 -1.31 0.11; O -1.76 1.19 -2.04; O 2.78 -1.06 0.21; O -0.23 -2.96 -0.52; O -0.57 3.04 0.80; O 0.89 2.05 -2.30; In -0.70 2.88 -1.22; O -2.90 1.24 1.19", "imaginary_wavenumber_cm⁻¹": 54}, "end": {"metals_about_the_emptied_site": "In3Zn"}, "end_over_the_start_eV": {"r²SCAN": 0.54, "HSE06": 0.48, "DD-PBE0": 0.49, "HISS": 0.44, "HSE06, relaxed": 0.49}, "barrier_eV": {"r²SCAN": 0.7, "HSE06": 0.7, "DD-PBE0": 0.71, "HISS": 0.73}, "barrier's_range_across_methods": {"eV": 0.03, "percent_of_their_mean": 5}, "zero-point_change_eV": 0.0, "other_saddles_that_slow_it": [{"over_r²SCAN's_highest_eV": {"r²SCAN": -0.02, "HSE06": -0.07, "DD-PBE0": -0.07, "HISS": -0.12}, "imaginary_wavenumber_cm⁻¹": 84, "zero-point_change_eV": 0.02, "prefactor_THz": {"100 °C": 1.0, "250 °C": 1.1, "400 °C": 1.1}}, {"over_r²SCAN's_highest_eV": {"r²SCAN": -0.02, "HSE06": 0.02, "DD-PBE0": 0.02, "HISS": 0.11}, "imaginary_wavenumber_cm⁻¹": 70, "zero-point_change_eV": -0.02, "prefactor_THz": {"100 °C": 4.3, "250 °C": 4.1, "400 °C": 4.0}}, {"over_r²SCAN's_highest_eV": {"r²SCAN": -0.07, "HSE06": 0.03, "DD-PBE0": 0.02, "HISS": 0.14}, "imaginary_wavenumber_cm⁻¹": 57, "zero-point_change_eV": -0.04, "prefactor_THz": {"100 °C": 16.0, "250 °C": 14.0, "400 °C": 13.0}}], "rates": {"100 °C": {"prefactor_THz": 2.6, "log10_of_the_rate_per_second": {"r²SCAN": 2.6, "HSE06": 2.5, "DD-PBE0": 2.4, "HISS": 1.1}, "range_in_decades": 1.5}, "250 °C": {"prefactor_THz": 2.6, "log10_of_the_rate_per_second": {"r²SCAN": 5.2, "HSE06": 5.2, "DD-PBE0": 5.2, "HISS": 4.3}, "range_in_decades": 0.9}, "400 °C": {"prefactor_THz": 2.6, "log10_of_the_rate_per_second": {"r²SCAN": 6.7, "HSE06": 6.7, "DD-PBE0": 6.7, "HISS": 6.1}, "range_in_decades": 0.6}}, "notes": ["At the saddle, relaxing in HSE06 led to another structure, with a move of 0.6 Å, so that has no value.", "Its rates count the other saddles given too, while the barrier and the prefactor beside them are those of r²SCAN's highest alone. A height over it is from single points at both saddles, as the search left them, with spin tested only at a narrow gap."]}, {"hop": "the vacancy moves", "saddles_on_the_way": 3, "at_the_highest": "a rearrangement on the way", "film's_change": {"furthest_move": "O by 2.63 Å", "move_over_0.5_Å": "8 O and 5 In", "bonds_broken": "8 In–O and 1 Zn–O", "bonds_made": "8 In–O and 1 Ga–O"}, "saddle": {"its_unstable_mode_moves_most": "O", "moving_O's_metals": "In at 1.98 Å (5 O), In at 2.09 Å (6 O), In at 2.51 Å (5 O), In at 2.52 Å (5 O)", "atoms_within_3.5_Å_of_the_moving_O_xyz": "O 0.00 0.00 0.00; In 1.56 -1.22 0.06; In -0.21 1.33 1.60; In 1.21 1.84 -1.20; In -1.59 -1.74 0.89; O -0.09 0.75 -2.54; O -2.05 0.03 1.84; O 0.24 -2.76 0.87; O -1.66 2.38 0.19; O -2.65 -0.99 -0.77; O 1.27 2.57 0.72; O 0.99 0.11 2.88; O 2.73 0.37 -1.32; In -1.76 -0.46 -2.59; In -3.17 0.89 0.12", "imaginary_wavenumber_cm⁻¹": 76}, "end": {"metals_about_the_emptied_site": "In3Zn"}, "end_over_the_start_eV": {"r²SCAN": 0.57, "HSE06": 0.58, "DD-PBE0": 0.59, "HISS": 0.6, "HSE06, relaxed": 0.56}, "barrier_eV": {"r²SCAN": 0.73, "HSE06": 0.62, "DD-PBE0": 0.62, "HISS": 0.52, "HSE06, relaxed": 0.61}, "barrier's_range_across_methods": {"eV": 0.21, "percent_of_their_mean": 34}, "zero-point_change_eV": 0.01, "other_saddles_that_slow_it": [{"over_r²SCAN's_highest_eV": {"r²SCAN": -0.03, "HSE06": -0.15, "DD-PBE0": -0.15, "HISS": -0.28}, "imaginary_wavenumber_cm⁻¹": 62, "zero-point_change_eV": 0.07, "prefactor_THz": {"100 °C": 0.23, "250 °C": 0.32, "400 °C": 0.37}}, {"over_r²SCAN's_highest_eV": {"r²SCAN": -0.1, "HSE06": 0.11, "DD-PBE0": 0.1, "HISS": 0.34}, "imaginary_wavenumber_cm⁻¹": 57, "zero-point_change_eV": -0.04, "prefactor_THz": {"100 °C": 16.0, "250 °C": 14.0, "400 °C": 13.0}}], "rates": {"100 °C": {"prefactor_THz": 20.0, "log10_of_the_rate_per_second": {"r²SCAN": 1.8, "HSE06": 3.4, "DD-PBE0": 3.4, "HISS": 1.5, "HSE06, relaxed": 3.5}, "range_in_decades": 2.0}, "250 °C": {"prefactor_THz": 23.0, "log10_of_the_rate_per_second": {"r²SCAN": 4.7, "HSE06": 6.1, "DD-PBE0": 6.1, "HISS": 4.8, "HSE06, relaxed": 6.1}, "range_in_decades": 1.4}, "400 °C": {"prefactor_THz": 24.0, "log10_of_the_rate_per_second": {"r²SCAN": 6.3, "HSE06": 7.5, "DD-PBE0": 7.5, "HISS": 6.6, "HSE06, relaxed": 7.6}, "range_in_decades": 1.3}}, "notes": ["Its rates count the other saddles given too, while the barrier and the prefactor beside them are those of r²SCAN's highest alone. A height over it is from single points at both saddles, as the search left them, with spin tested only at a narrow gap. Relaxed HSE06 takes HSE06's."]}]}, {"charge": "0", "start": {"vacant_O_site_in_the_perfect_film": {"its_metals_(and_how_many_O_each_has)": "Zn at 2.03 Å (4 O), In at 2.13 Å (5 O), In at 2.16 Å (5 O), In at 2.37 Å (5 O)", "Bader_charge_e": -1.27, "electron's_potential_energy_over_the_mean_at_O_eV": -0.37}, "trapped_electrons": {"of_the_highest_filled_level": "In with 3 O has 22% (and gains 0.74 e), In with 4 O has 10% (and gains 0.38 e)", "closest_of_those_metals": "In–In at 2.85 Å, against 3.60 in the perfect film"}}, "search": "12 relaxations at neighbouring places, 15 NEBs and 18 saddles", "ionising": "It can give electrons to the conduction band. In r²SCAN the lowest such way found has its top 0.54 eV over the start. That is only an upper bound, and has no rate, since the band lies well over its true edge at this k-point. That way is lower than any hop that was found at this charge, so in r²SCAN it would probably ionise first.", "hops": [{"hop": "the vacancy moves", "saddles_on_the_way": 1, "film's_change": {"furthest_move": "O by 2.72 Å", "move_over_0.5_Å": "4 O, 1 In and 1 Zn", "bonds_broken": "5 In–O", "bonds_made": "4 In–O and 1 Zn–O"}, "saddle": {"its_unstable_mode_moves_most": "O", "moving_O's_metals": "Zn at 2.04 Å (4 O), In at 2.10 Å (5 O), In at 2.30 Å (4 O)", "atoms_within_3.5_Å_of_the_moving_O_xyz": "O 0.00 0.00 0.00; Zn 1.61 0.84 0.92; In -1.27 -0.40 1.63; In 0.25 1.02 -2.05; O 2.59 -0.92 0.45; In 1.14 -2.44 1.02; O 0.46 -1.11 2.61; O 0.54 -2.97 -0.90; In -1.19 2.90 -0.38; O 1.88 -0.27 -2.56; O -3.01 0.43 1.09; In -1.48 -2.53 -1.54; O 1.18 1.73 2.70", "imaginary_wavenumber_cm⁻¹": 54}, "end": {"trapped_electrons": {"of_the_highest_filled_level": "In with 3 O has 21% (and gains 0.73 e), In with 5 O has 12% (and gains 0.33 e)", "closest_of_those_metals": "In–In at 2.84 Å, against 3.66 in the perfect film"}, "metals_about_the_emptied_site": "In4"}, "end_over_the_start_eV": {"r²SCAN": -0.13, "HSE06": -0.16, "DD-PBE0": -0.16, "HISS": -0.16, "HSE06, relaxed": -0.18}, "barrier_eV": {"r²SCAN": 1.21, "HSE06": 1.35, "DD-PBE0": 1.38, "HISS": 1.65, "HSE06, relaxed": 1.37}, "barrier's_range_across_methods": {"eV": 0.44, "percent_of_their_mean": 32}, "zero-point_change_eV": -0.06, "rates": {"100 °C": {"prefactor_THz": 260.0, "log10_of_the_rate_per_second": {"HSE06": -3.8, "DD-PBE0": -4.2, "HISS": -7.9}, "range_in_decades": 4.1}, "250 °C": {"prefactor_THz": 220.0, "log10_of_the_rate_per_second": {"HSE06": 1.4, "DD-PBE0": 1.1, "HISS": -1.6}, "range_in_decades": 2.9}, "400 °C": {"prefactor_THz": 210.0, "log10_of_the_rate_per_second": {"HSE06": 4.2, "DD-PBE0": 4.0, "HISS": 2.0}, "range_in_decades": 2.3}}, "notes": ["At the saddle, in r²SCAN and relaxed HSE06, the highest filled level lies over the conduction edge or within 0.3 eV of it, so in a larger cell the band may take its electrons."]}]}], "note_on_the_runs": "A run of rough relaxations has up to four, with the time of all and the steps of the longest.", "run_times": ["rough r²SCAN relaxations of a search, in our DFT code, 9 runs (176 atoms): 204 to 333 s each on 8 vCPUs (AMD EPYC).", "rough r²SCAN bands, with their saddles and descents, in our DFT code, 72 runs (176 atoms): 113 to 2,502 s each on 8 vCPUs (AMD EPYC, Intel Xeon).", "a rough r²SCAN saddle and its descents, in our DFT code (176 atoms): 730 s on 4 vCPUs (Intel Xeon).", "r²SCAN saddle search and single point, in our DFT code, 5 runs (176 atoms): 402 to 563 s each on 8 vCPUs (AMD EPYC, AMD EPYC 9755, Intel Xeon).", "single points in HSE06, DD-PBE0, HISS, with the search for lower states, in our DFT code, 6 runs (176 atoms): 43 to 134 s each on one H100.", "HSE06 saddle search and single point, in our DFT code, 4 runs (176 atoms): 40 to 69 s each on one H100.", "r²SCAN relaxation and single point, in our DFT code, 4 runs (176 atoms): 201 to 477 s each on 8 vCPUs (AMD EPYC, Intel Xeon).", "single points in HSE06, DD-PBE0, HISS, with the search for lower states, in our DFT code, 2 runs (176 atoms): 795 to 1,563 s each on 16 vCPUs (AMD EPYC, Intel Xeon).", "HSE06 relaxation and single point, in our DFT code, 2 runs (176 atoms): 609 to 994 s each on 16 vCPUs (AMD EPYC, Intel Xeon).", "the whole cell's rough r²SCAN force constants, by finite differences, in our DFT code, 10 runs (176 atoms): 210 to 274 s each on one H100.", "HSE06 relaxation and single point, in our DFT code, 2 runs (176 atoms): 25 to 44 s each on one H100.", "single points in r²SCAN, HSE06, DD-PBE0, HISS, with the search for lower states, in our DFT code, 7 runs (176 atoms): 42 to 66 s each on one H100."]}